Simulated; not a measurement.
{"formula": "Ac2Mn2O3Se2", "space_group": "I4/mmm", "property": "effective masses", "method": {"name": "r²SCAN without spin–orbit coupling or phonons, as the bare bands' conductivity masses, averaged over each edge's carriers at 300 K", "program": "The DFT code and BoltzTraP2 26.3.1", "known_error": "We have no test on magnets, whose masses depend strongly on the functional."}, "notes": ["A carrier's mass is the harmonic mean over directions.", "The distance to the next band is the least at one k-point, among the states within 0.1 eV of the edge.", "The moments are held in their order, which a real crystal may have lost at 300 K. Another order, even of nearly the same energy, can halve or double a heavy mass.", "Values are capped at 50 mₑ. A heavier mass is only rough, and the interpolation's noise can make it far too light.", "The remaining notes are on the crystal's structure and ground state.", "r²SCAN can choose the wrong magnetic order, or give one to a crystal that really has none."], "caution": "Some of these results are doubtful; see the notes after them.", "values": {"electron_mass_mₑ": 1.1, "electron_masses_by_direction_mₑ": {"in the ab plane": 0.81, "along c": 6.7}, "electron_density_of_states_mass_mₑ": 1.2, "effective_density_of_conduction_states_at_300_K_per_cm3": 3.4e+19, "distance_to_the_next_conduction_band_of_its_spin_eV": 0.0, "hole_mass_mₑ": 2.6, "hole_masses_by_direction_mₑ": {"in the ab plane": 1.7, "along c": "over 50"}, "hole_density_of_states_mass_mₑ": 6.5, "effective_density_of_valence_states_at_300_K_per_cm3": 4.2e+20, "distance_to_the_next_valence_band_of_its_spin_eV": 0.06}, "structure": {"cell": {"a": 4.189, "c": 19.554}, "sites": [["Mn", "4c", 0, 0.5, 0], ["Ac", "4e", 0, 0, 0.1837], ["O", "2a", 0, 0, 0], ["O", "4d", 0, 0.5, 0.25], ["Se", "4e", 0, 0, 0.4047]], "relaxed_in": "r²SCAN", "starting_structure": "a guess, made by putting other elements into another crystal's structure, and relaxing or resizing it with learned potentials"}, "ground_state": {"method": "r²SCAN", "program": "dft", "energy_above_hull_meV_per_atom": 0, "magnetic_order": "antiferromagnetic"}, "notes_on_the_results": {"notes": ["Holes: 1.70 mₑ in the ab plane and over 1600 along c, with a harmonic mean of 2.55. Their density-of-states mass, with all bands and valleys, is 6.50 mₑ. At the edge's own wavevector, the next band of its spin lies 1.00 eV lower. Among the states within 0.1 eV of the edge, that vertical distance falls to about 0.06 eV.", "The gap of these bands, 1.48 eV, is well under HSE06's, 2.68, so their edges may be other states than the real ones, or have other shapes.", "The magnetic cell is twice as large as the crystal's primitive cell. That folds the bands, so the next band can be the same one, brought from another wavevector.", "The remaining notes are on the crystal's structure and ground state.", "Without a U, the gap in r²SCAN of a compound with moments on an open d shell can be several times too narrow."]}, "run_times": {"this_property": ["r²SCAN single point with band energies, 7 runs (18 atoms, 128 k-points, spin-polarised): from 19 s (bands at 1 k-point) to 3.1 min (bands at 320 k-points) on 16 vCPUs, summing to 9.0 min.", "BoltzTraP2, band interpolation and Boltzmann transport (18 atoms, 8 bands, 434 irreducible k-points): 12 s on 4 vCPUs (AMD EPYC).", "Together these used 2.4 vCPU-hours."]}}